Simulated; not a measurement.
{"property": "nucleation of a metal on a surface: a small cluster, flat against heaped", "metal": "Zn", "atoms": 6, "substrate": "Rh(111)", "series": ["Zn clusters on Rh(111), by the number of atoms", "Clusters of 6 atoms on Rh(111), by the metal", "Clusters of 6 Zn atoms, by the substrate"], "slab": "The slab was cut from the bulk crystal, and its lowest 32 atoms are held. Its cell has 64 atoms.", "method": "Plane-wave PAW DFT, with a dipole correction, a 3×3 k-mesh and 0.15 eV of Gaussian smearing, from which the energies are extrapolated to none. PBEsol (cutoff 420 eV) chose the structures. r²SCAN+rVV10 (450 eV) and RPBE (420 eV) relaxed those again wherever they give a value, with no wider search. Each of these has its own lattice constant. In the DFT code each final energy had a search for lower electronic states with collinear spins, which doesn't try every magnetic order. There is no spin–orbit, zero-point or thermal term, and no vibrations were calculated. The free atom is in each method's lowest state, which needn't be the real atom's.", "search": "The learned potentials PET-MAD-S v1.6.0 and PET-OMat-S v1.0.0 (with D3) relaxed 220 random, grown and altered starts, and any that split or came within 4.3 Å of its periodic image was dropped. PBEsol at 420 eV on a 2×2 k-mesh shifted off Γ began to relax 17 of their low structures, and went on with 4, of which 4 had the full settings. A potential also chose some of the relaxations' steps, but every structure here ends on DFT's own forces (at most 0.06 eV/Å, or 0.08 in the other relaxed methods).", "definitions": "A cluster is heaped if an atom sits on top of others, or stands over 1.2 Å above one and clearly further from the slab, so an upright one counts. Any other is called flat, and can be tilted, puckered or even three-dimensional. Either may be a saddle. One under which a bond of the slab has parted counts apart, as reacted. Reactions, alloying and defects weren't searched for. But for their difference, the energies are of the lower of flat and heaped, and a positive binding is a gain.", "known_errors": "This method missed our own marks against measurements. In r²SCAN+rVV10, dimers' binding on metals had a median error of 47% (0.09 eV; always guessing the measured median gives 34%), too strong in 6 of 14, with the right sign in 10 of 11 changes over 0.1 eV. Lone atoms' binding, nearly all on metals, had a median error of 26% (0.53 eV; always guessing the measured median gives 15%), too strong in 21 of 26, with the right sign in 48 of 62 changes over 0.1 eV. Whether the flat cluster of six is the lower gave the observed wetting in 50 of 59 pairs, and wrongly said 'wets' in 9 and 'does not wet' in 0, while guessing that metals alone are wetted gets 50. No nitride, silica or passivated face was among these. A search of twice the effort from another seed, on 25 random pairs of this sort, ended over 0.1 eV lower for 8 of 129 structures and as much higher for 1 (by at most 1.2 eV, or 11% of that one's binding against free atoms). It found 6 forms that the first hadn't, and missed 3. With a denser mesh (and a metal one layer thicker) or a wider sheet, the binding per atom of 12 clusters of four against free atoms moved by at most 0.09 eV (2%). Heaped less flat moved by at most 0.11 eV (10% of its mean size), but for one case whose new search missed the lowest heap, by 2.0 eV.", "doubts": ["Some of these results are doubtful; see the notes after them."], "energies_eV": {"heaped less flat, for the whole cluster (positive if flat is lower)": {"PBEsol": 0.97, "r²SCAN+rVV10": 1.0, "RPBE": 0.73}, "binding per atom, against lone adatoms": {"PBEsol": 0.18, "r²SCAN+rVV10": 0.2, "RPBE": 0.1}, "binding of the last atom, against a lone adatom": {"PBEsol": 0.37, "r²SCAN+rVV10": 0.41, "RPBE": 0.25}, "energy per atom over the bulk metal": {"PBEsol": -0.61, "r²SCAN+rVV10": -0.62, "RPBE": -0.6}, "binding per atom, against free atoms": {"PBEsol": 2.19, "r²SCAN+rVV10": 2.3, "RPBE": 1.34}, "binding against two clusters, of 4 and 2 atoms": {"PBEsol": 0.62, "r²SCAN+rVV10": 0.65, "RPBE": 0.37}, "binding against two clusters, of 3 and 3 atoms": {"PBEsol": 0.51, "r²SCAN+rVV10": 0.55, "RPBE": 0.31}}, "agreement_on_the_sign": {"heaped less flat, for the whole cluster (positive if flat is lower)": "all 3 methods agree", "binding per atom, against lone adatoms": "all 3 methods agree"}, "structures_in_PBEsol": {"surface_cell_ang": [[10.69, 0.0], [5.35, 9.26]], "flat": {"shape": "planar", "raised_atoms": 0, "distances_between_neighbours_ang": [2.65, 2.66, 2.66, 2.66, 2.66, 2.66, 2.71, 2.71, 2.71], "each_atom's_nearest_in_the_slab_ang": ["Rh 2.55, Rh 2.55, Rh 2.61", "Rh 2.52, Rh 2.52, Rh 2.54", "Rh 2.52, Rh 2.52, Rh 2.54", "Rh 2.55, Rh 2.55, Rh 2.61", "Rh 2.55, Rh 2.55, Rh 2.61", "Rh 2.52, Rh 2.52, Rh 2.54"], "heights_over_the_clean_slab's_highest_atom_but_H_ang": [2.07, 2.02, 2.02, 2.07, 2.07, 2.02], "largest_move_of_a_slab_atom_but_H_ang": 0.07, "bader_charge_e": 1.31, "atoms'_Hirshfeld_moments_muB": [0.0, 0.0, 0.0, 0.0, 0.0, 0.0], "moment_of_the_cell_muB": 0.0, "work_function_eV": 4.34, "binding_within_the_cluster_lifted_off_and_frozen_eV": 1.83, "binding_of_that_frozen_cluster_to_the_slab_eV": 11.3, "distance_to_its_periodic_image_ang": 5.4, "atoms_from_its_middle_ang": ["Zn 0.00 -1.56 0.02", "Zn 2.65 -1.53 -0.02", "Zn -2.65 -1.53 -0.02", "Zn -1.35 0.78 0.02", "Zn 1.35 0.78 0.03", "Zn 0.00 3.07 -0.02"], "nearest_slab_atoms_ang": ["Rh 2.71 0.03 -2.00", "Rh 1.33 -2.36 -2.00", "Rh -2.71 0.03 -2.00", "Rh 1.38 2.33 -2.00", "Rh -1.38 2.33 -2.00", "Rh -1.33 -2.36 -2.00", "Rh 0.00 4.65 -2.01", "Rh -4.03 -2.32 -2.01", "Rh 4.03 -2.32 -2.01", "Rh 0.00 0.00 -2.07"]}, "heaped": {"shape": "three-dimensional", "raised_atoms": 1, "distances_between_neighbours_ang": [2.47, 2.47, 2.48, 2.48, 2.64, 2.74, 2.77, 3.22, 3.34], "each_atom's_nearest_in_the_slab_ang": ["Rh 2.51, Rh 2.54, Rh 2.56", "Rh 2.50, Rh 2.55, Rh 2.66", "Rh 2.51, Rh 2.53, Rh 2.57", "Rh 2.50, Rh 2.55, Rh 2.58", "Rh 3.50", "Rh 2.49, Rh 2.50, Rh 2.54"], "heights_over_the_clean_slab's_highest_atom_but_H_ang": [2.04, 2.08, 2.03, 2.04, 3.29, 1.98], "largest_move_of_a_slab_atom_but_H_ang": 0.06, "bader_charge_e": 1.24, "atoms'_Hirshfeld_moments_muB": [0.0, 0.0, 0.0, 0.0, 0.0, 0.0], "moment_of_the_cell_muB": 0.0, "work_function_eV": 4.33, "binding_within_the_cluster_lifted_off_and_frozen_eV": 1.53, "binding_of_that_frozen_cluster_to_the_slab_eV": 10.62, "distance_to_its_periodic_image_ang": 5.3, "atoms_from_its_middle_ang": ["Zn -2.65 -0.83 -0.20", "Zn 1.58 -0.11 -0.17", "Zn 0.14 -2.44 -0.21", "Zn -1.30 1.58 -0.20", "Zn -0.55 -0.42 1.04", "Zn 2.79 2.22 -0.26"], "nearest_slab_atoms_ang": ["Rh 2.79 0.68 -2.21", "Rh -1.25 3.06 -2.21", "Rh 4.14 3.05 -2.21", "Rh 0.09 -3.96 -2.21", "Rh -3.95 -1.62 -2.21", "Rh 1.46 -1.63 -2.21", "Rh 1.39 3.06 -2.21", "Rh -2.61 0.73 -2.21", "Rh -1.27 -1.62 -2.21", "Rh 0.09 0.73 -2.20"]}}, "lone_adatom": {"binding_against_the_free_atom_eV": {"PBEsol": 2.0, "r²SCAN+rVV10": 2.1, "RPBE": 1.24}, "in_PBEsol": {"each_atom's_nearest_in_the_slab_ang": ["Rh 2.49, Rh 2.49, Rh 2.49"], "heights_over_the_clean_slab's_highest_atom_but_H_ang": [1.93], "largest_move_of_a_slab_atom_but_H_ang": 0.06, "bader_charge_e": 0.34, "atoms'_Hirshfeld_moments_muB": [0.0], "moment_of_the_cell_muB": 0.0, "work_function_eV": 4.84}}, "free_atom's_unpaired_electrons": {"PBEsol": 0.0, "r²SCAN+rVV10": 0.0, "RPBE": 0.0}, "bulk_metal_cohesive_energy_eV": {"PBEsol": 1.58, "r²SCAN+rVV10": 1.69, "RPBE": 0.74}, "clean_slab_in_PBEsol": {"work_function_eV": 5.29}, "other_runs": "Those of the lone adatom, the clean slab and the other references are in this pair's record of two atoms, and each smaller cluster's in its own.", "notes_on_the_results": {"doubts": ["With 4, 5 and 6 Zn a learned potential gave a lower structure that came too near its periodic image, such as an endless chain, so a larger cell may hold a lower and longer shape.", "The program questioned the state or energy of the flat cluster in r²SCAN+rVV10 (lower_energy_magnetic_state) and the heaped cluster in r²SCAN+rVV10 (unconfirmed_state).", "The clean slab is magnetic in r²SCAN+rVV10, which may be an artefact, and the energies there include whatever of that magnetism the metal quenches."]}, "run_times": ["search for a cluster's structures on the learned potential PET-MAD-S v1.6.0 (70 atoms): 578 s on 8 vCPUs (AMD EPYC).", "search for a cluster's structures on the learned potential PET-OMat-S v1.0.0 (70 atoms): 236 s on 8 vCPUs (AMD EPYC).", "PBEsol points of a first look at a cluster (first steps chosen on PET-MAD-S v1.6.0, corrected to them), in the DFT code, 8 runs (70 atoms): 16 to 24 s each on one H100.", "PBEsol points of a first look at a cluster (first steps chosen on PET-OMat-S v1.0.0, corrected to them), in the DFT code, 9 runs (70 atoms): 15 to 19 s each on one H100.", "PBEsol points that relax a cluster, with the search for lower states (first steps chosen on PET-OMat-S v1.0.0, corrected to them), in the DFT code, 3 runs (70 atoms): 26 to 44 s each on one H100.", "PBEsol points that relax a cluster, with the search for lower states (first steps chosen on PET-MAD-S v1.6.0, corrected to them), in the DFT code (70 atoms): 28 s on one H100.", "r²SCAN+rVV10 points that relax a cluster, with the search for lower states (first steps chosen on PET-OMat-S v1.0.0, corrected to them), in the DFT code, 2 runs (70 atoms): 58 to 111 s each on one H100.", "RPBE points that relax a cluster, with the search for lower states (first steps chosen on PET-OMat-S v1.0.0, corrected to them), in the DFT code, 2 runs (70 atoms): 28 to 30 s each on one H100.", "PBEsol single points of a cluster lifted off its slab, with the search for lower states, in the DFT code, 2 runs (6 atoms): 9 s each on one H100."]}